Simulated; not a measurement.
{"formula": "Hf3Rh2Si3", "space_group": "Cmcm", "property": "Bader charges", "method": {"name": "r²SCAN, with Bader's analysis of the density", "program": "our DFT code", "known_error": "In our tests on over 100 crystals, our DFT code's and VASP's mean charges of an element differed by 0.01 e in the median, and by about 0.3 e at most, in perchlorates, where our DFT code's match a calculation with all the electrons."}, "notes": ["Sites are numbered by element in the order of the structure's list, and are given only where an element's atoms differ by 0.05 e or more.", "A Bader charge is not an oxidation state: in a salt it's usually smaller, and in an alloy it also counts how the atoms share the space.", "Our own script averages the atoms' charges, and gives any maximum of the density on a bond between two like atoms of a non-metal or metalloid to those atoms.", "Electrons between the atoms, as in an electride, count as an atom's unless the density has a maximum there.", "The values leave out spin–orbit coupling."], "structure": {"cell": {"a": 3.89, "b": 10.271, "c": 12.905}, "sites": [["Hf", "4c", 0, 0.1386, 0.25], ["Hf", "8f", 0, 0.4295, 0.1188], ["Rh", "8f", 0, 0.2783, 0.583], ["Si", "4c", 0, 0.842, 0.25], ["Si", "8f", 0, 0.1022, 0.042]], "relaxed_in": "r²SCAN", "starting_structure": "a guess, made by putting other elements into another crystal's structure, and relaxing or resizing it with learned potentials"}, "values": {"mean_charges_e": {"Hf": 1.53, "Rh": -1.35, "Si": -0.63}, "charges_of_unlike_sites_e": {"Si1": -1.21, "Si2": -0.34}, "mean_basin_volumes_Å3": {"Hf": 14.3, "Rh": 18.9, "Si": 16.1}}, "ground_state": {"method": "r²SCAN", "program": "our DFT code", "energy_above_hull_meV_per_atom": 14, "magnetic_order": "none"}, "run_times": {"this_property": ["Our DFT code, r²SCAN single point with Bader charges (16 atoms, 450 k-points): 34 s on 16 vCPUs (Intel Xeon)."]}}